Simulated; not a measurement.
{"film": "amorphous In–Ga–Zn oxide (In:Ga:Zn = 2:1:3)", "defect": "an oxygen vacancy", "series": "Oxygen vacancies in amorphous In–Ga–Zn oxide (In:Ga:Zn = 2:1:3), from site to site", "method": "Plane-wave PAW DFT in our DFT code, at the one k-point (¼, ¼, ¼) and at the film's own fixed lattice. r²SCAN found the structures, with the middle of a smooth cutoff at 330 eV in the searches and then at 540 eV. HSE06, DD-PBE0 and HISS are single points at those structures, at 510 eV. DD-PBE0 has 1/ε∞ = 0.26 of exact exchange, by the film's calculated ε∞, and HISS is a double range-separated hybrid. An even number of electrons was relaxed without spin, and then tested for a lower magnetic state in r²SCAN, but in the hybrids only at saddles with a narrow gap. \"HSE06, relaxed\" is no single point, but has each structure converged again in HSE06. At each charge DFT relaxed starting structures about the site, and for a full shell that stayed there a learned potential proposed more. The lowest form at the site was taken, which needn't be the lowest in the cell. Where hops were searched, it then settled, step by step, into any lower minimum that it reaches with its electrons kept, either over less than 0.2 eV or, if that minimum is no hop away, by a way no higher than its lowest hop. Values are for the settled form unless they say otherwise. A vacancy lies at that O site of the perfect film which is left over when all O are matched to those by the least movement, so it can move while trapped electrons stay on some of the same metals. An ionised one often settles at another site, and its main level then includes that move. Annealing, which wasn't done, would let an ionised one find lower sites and the glass close up further about it, and so raise its levels. A hop moves an O or H by over 1.5 Å to another site, or changes what an H is bonded to. It keeps any trapped electrons at every minimum and saddle on its way, and in r²SCAN has a barrier back of at least 0.15 eV. Its barrier is r²SCAN's highest saddle over the start, with no zero-point energy or correction for images. Where it has several, those within 0.1 eV of that one were tested too, and some lower ones, as where its prefactor is large. Its rate adds the waiting time over any of them that lengthens the wait by a quarter or more in some method. An untested one may still be the slowest. A rate is along that one way, and counts no time in any minimum but the start. A hop's end may fall further. A single hop may be undone, so these aren't the activation energies of diffusion. Climbing-image nudged elastic bands (NEBs) ran towards the likeliest neighbouring minima. A saddle was sought at each hump, and any that converged was relaxed down both sides, until saddles, or NEBs with no hump, joined the two ends, or a few rounds had run. The lowest hops found are given, with each sort of end in turn. Rates are from harmonic transition-state theory with quantum modes and no thermal expansion, times Skodje and Truhlar's tunnelling factor for a parabolic barrier. A prefactor is one saddle's rate divided by exp(−barrier/kT), so it includes the zero-point energy, which the barrier leaves out. Every method's rate has r²SCAN's prefactor, in which any other mode within 15 cm⁻¹ of zero counts as 15. The modes are the whole cell's, at the lower cutoff. Structures and charges are r²SCAN's. In, Ga and Zn count as bonded to O within 2.65, 2.35 and 2.5 Å, and to H within 2.45, 2.2 and 2.25. A bond to O is broken or made if it passes that by 0.15 Å on both sides. Coordinates are in Å from the O, the vacant site, the H or the middle of two H.", "film's_making": "The film is modelled by 7 cubic, periodic and stoichiometric cells of 162 atoms, with no surface and no hydrogen of their own. A learned potential cooled each from a melt, at 10 K/ps from 1,900 to 700 K, at no pressure. 3 more of this film's cells were dropped for beginning to crystallise. r²SCAN relaxed the cells to zero pressure, though a cube keeps a shear stress of about 1 GPa, and aged them: it put a vacancy (neutral, and +2) or a proton at each O, or a hydride beside each metal atom, relaxed, undid that and relaxed again, and kept any form that was over 0.04 eV lower with no O–O or metal–metal bond. A wider search can still find lower ones. A sputtered or ALD film isn't made so, and its structure may differ.", "known_errors": "At 34 sites r²SCAN's search was repeated with twice the effort and another seed. Of their 50 lowest barriers, 37 stayed within 0.05 eV. The rest moved by a median of 24%, and three several-fold, mostly as the defect began in another form. At the full cutoff and with opposite finite differences, 12 hops' r²SCAN prefactors moved by 0.08 of a decade (root mean square; 20%), but the harmonic approximation itself wasn't tested. Converged again in cells eight times as large, in r²SCAN at the lower cutoff, 61 barriers moved by 0.10 eV (root mean square; 12% of their mean), and most where the defect rearranges the film widely. Nine more had saddles whose filled level lay over r²SCAN's conduction edge or within 0.3 eV of it, and at least four of those ionised. Even with their electrons kept at the defect, the nine fell by 25% on average (17% in HSE06 at those structures), and two by over 75%. At the same structures, 31 r²SCAN barriers differed in VASP by 0.05 eV (root mean square; 6%). Against the RPA at the same structures, 36 barriers of defects with H were on average 12% lower in r²SCAN, and 7 to 8% in HSE06 and DD-PBE0, while HISS's scattered by 12%. For 24 of bare vacancies, the root mean square difference was 5% in HSE06 and DD-PBE0, 10% in r²SCAN and 14% in HISS. ", "lab_check": "We found no measured barrier or rate that is known to be this defect's, so these values are unchecked. Models of films' anneals and transistors' drift that were built on like calculations have missed their tests against measurements.", "cell": {"atoms": "In24 Ga12 Zn36 O90", "side_Å": 12.63, "film's_density_g/cm³": 6.06}, "site": "cell 2, site 126 (In2Zn2), an O that was chosen at random, apart from its cell's others", "charges": [{"charge": "+2", "start": {"vacant_O_site_in_the_perfect_film,_which_isn't_the_chosen_one": {"its_metals_(and_how_many_O_each_has)": "Zn at 1.90 Å (4 O), Zn at 1.99 Å (5 O), In at 2.18 Å (5 O), Ga at 2.19 Å (5 O)", "Bader_charge_e": -1.29, "electron's_potential_energy_over_the_mean_at_O_eV": 0.5}}, "search": "19 relaxations at neighbouring places, 42 NEBs and 40 saddles, after pooling with another search in this cell", "hops": [{"hop": "the vacancy moves", "saddles_on_the_way": 2, "film's_change": {"furthest_move": "O by 1.91 Å", "move_over_0.5_Å": "3 O and 1 Ga", "bonds_broken": "3 Zn–O", "bonds_made": "1 In–O, 1 Ga–O and 3 Zn–O"}, "saddle": {"its_unstable_mode_moves_most": "O", "moving_O's_metals": "Ga at 1.80 Å (4 O), In at 2.00 Å (5 O), Zn at 2.10 Å (5 O)", "atoms_within_3.5_Å_of_the_moving_O_xyz": "O 0.00 0.00 0.00; Ga -1.09 0.35 -1.39; In -0.19 -1.21 1.58; Zn 1.46 1.49 0.23; O 1.42 0.57 2.05; O 1.86 0.72 -1.61; O -1.53 2.11 -0.75; O -2.03 -1.24 -1.71; Zn 2.30 -1.54 -1.32; Zn -1.66 2.55 1.12; O -2.11 -2.21 1.10; O -0.87 0.58 -3.19; O 0.86 -1.86 -2.69", "imaginary_wavenumber_cm⁻¹": 71}, "end": {"metals_about_the_emptied_site": "InGaZn"}, "end_over_the_start_eV": {"r²SCAN": 0.48, "HSE06": 0.52, "DD-PBE0": 0.52, "HISS": 0.55, "HSE06, relaxed": 0.52}, "barrier_eV": {"r²SCAN": 0.68, "HSE06": 0.68, "DD-PBE0": 0.69, "HISS": 0.73, "HSE06, relaxed": 0.69}, "barrier's_range_across_methods": {"eV": 0.05, "percent_of_their_mean": 7}, "repeats": [{"method": "r²SCAN in VASP 6.6.1, with its usual PAW potentials (In_d, Ga_d, Zn, O and H), at 600 eV and at the same k-point and structures. Where a filled level lies within 0.5 eV of the conduction edge, the lower of a singlet and a triplet is taken. A charged cell's PBEsol start warns of BRMIX, as it begins from neutral atoms.", "barrier_eV": 0.68}], "zero-point_change_eV": -0.03, "rates": {"100 °C": {"prefactor_THz": 13.0, "log10_of_the_rate_per_second": {"r²SCAN": 4.0, "HSE06": 3.9, "DD-PBE0": 3.8, "HISS": 3.3, "HSE06, relaxed": 3.8}, "range_in_decades": 0.7}, "250 °C": {"prefactor_THz": 12.0, "log10_of_the_rate_per_second": {"r²SCAN": 6.6, "HSE06": 6.5, "DD-PBE0": 6.5, "HISS": 6.1, "HSE06, relaxed": 6.5}, "range_in_decades": 0.5}, "400 °C": {"prefactor_THz": 12.0, "log10_of_the_rate_per_second": {"r²SCAN": 8.0, "HSE06": 8.0, "DD-PBE0": 7.9, "HISS": 7.6, "HSE06, relaxed": 7.9}, "range_in_decades": 0.4}}}, {"hop": "the vacancy moves", "saddles_on_the_way": 3, "film's_change": {"furthest_move": "O by 2.51 Å", "move_over_0.5_Å": "5 O, 2 Ga, 1 Zn and 1 In", "bonds_broken": "1 In–O, 1 Ga–O and 5 Zn–O", "bonds_made": "2 Ga–O and 5 Zn–O"}, "saddle": {"its_unstable_mode_moves_most": "O", "moving_O's_metals": "Zn at 1.96 Å (5 O), In at 2.12 Å (5 O), In at 2.18 Å (5 O)", "atoms_within_3.5_Å_of_the_moving_O_xyz": "O 0.00 0.00 0.00; Zn -1.12 1.25 1.02; In 2.01 -0.24 0.61; In -1.37 -0.57 -1.59; O -2.63 0.48 -0.44; Zn -0.66 -1.53 2.15; O 1.08 -0.45 2.45; O 2.57 -0.08 -1.32; O 0.20 -0.30 -2.91; Ga 1.50 0.99 -2.34; O -1.96 -0.07 2.30; O 0.28 2.57 2.00; O 0.96 2.77 -1.55; Zn 1.24 3.09 0.43", "imaginary_wavenumber_cm⁻¹": 87}, "end": {"metals_about_the_emptied_site": "In2Zn2"}, "end_over_the_start_eV": {"r²SCAN": 0.8, "HSE06": 0.81, "DD-PBE0": 0.82, "HISS": 0.89, "HSE06, relaxed": 0.81}, "barrier_eV": {"r²SCAN": 1.07, "HSE06": 1.1, "DD-PBE0": 1.1, "HISS": 1.13, "HSE06, relaxed": 1.11}, "barrier's_range_across_methods": {"eV": 0.06, "percent_of_their_mean": 6}, "zero-point_change_eV": -0.01, "rates": {"100 °C": {"prefactor_THz": 4.7, "log10_of_the_rate_per_second": {"r²SCAN": -1.7, "HSE06": -2.1, "DD-PBE0": -2.2, "HISS": -2.6, "HSE06, relaxed": -2.3}, "range_in_decades": 0.8}, "250 °C": {"prefactor_THz": 4.8, "log10_of_the_rate_per_second": {"r²SCAN": 2.4, "HSE06": 2.1, "DD-PBE0": 2.1, "HISS": 1.8, "HSE06, relaxed": 2.0}, "range_in_decades": 0.6}, "400 °C": {"prefactor_THz": 4.8, "log10_of_the_rate_per_second": {"r²SCAN": 4.7, "HSE06": 4.5, "DD-PBE0": 4.4, "HISS": 4.2, "HSE06, relaxed": 4.4}, "range_in_decades": 0.5}}}, {"hop": "the vacancy moves", "saddles_on_the_way": 3, "film's_change": {"furthest_move": "O by 2.47 Å", "move_over_0.5_Å": "7 O, 1 Ga, 1 In and 1 Zn", "bonds_broken": "5 In–O, 1 Ga–O and 4 Zn–O", "bonds_made": "3 In–O, 1 Ga–O and 4 Zn–O"}, "saddle": {"its_unstable_mode_moves_most": "O", "moving_O's_metals": "Zn at 2.02 Å (5 O), In at 2.09 Å (5 O), In at 2.32 Å (6 O)", "atoms_within_3.5_Å_of_the_moving_O_xyz": "O 0.00 0.00 0.00; Zn -0.85 -1.02 1.52; In 1.16 1.69 0.41; In -1.77 0.62 -1.36; In -0.08 -2.46 -1.04; O -2.68 -0.30 0.31; O -0.41 2.09 -1.86; O 2.35 0.39 1.82; O -1.88 -1.67 -1.78; O -0.81 -2.90 0.85; Zn 2.57 -1.36 1.26; O 2.50 1.72 -1.13; O -1.90 0.01 2.87; O 0.50 -1.20 3.20", "imaginary_wavenumber_cm⁻¹": 47}, "end": {"metals_about_the_emptied_site": "In2Zn2"}, "end_over_the_start_eV": {"r²SCAN": 1.2, "HSE06": 1.21, "DD-PBE0": 1.22, "HISS": 1.3, "HSE06, relaxed": 1.21}, "barrier_eV": {"r²SCAN": 1.74, "HSE06": 1.82, "DD-PBE0": 1.83, "HISS": 1.96, "HSE06, relaxed": 1.77}, "barrier's_range_across_methods": {"eV": 0.22, "percent_of_their_mean": 12}, "zero-point_change_eV": -0.04, "rates": {"100 °C": {"prefactor_THz": 180.0, "log10_of_the_rate_per_second": {"r²SCAN": -9.3, "HSE06": -10.3, "DD-PBE0": -10.4, "HISS": -12.2, "HSE06, relaxed": -9.7}, "range_in_decades": 3.0}, "250 °C": {"prefactor_THz": 170.0, "log10_of_the_rate_per_second": {"r²SCAN": -2.6, "HSE06": -3.3, "DD-PBE0": -3.4, "HISS": -4.7, "HSE06, relaxed": -2.8}, "range_in_decades": 2.1}, "400 °C": {"prefactor_THz": 160.0, "log10_of_the_rate_per_second": {"r²SCAN": 1.2, "HSE06": 0.6, "DD-PBE0": 0.5, "HISS": -0.5, "HSE06, relaxed": 1.0}, "range_in_decades": 1.6}}}]}, {"charge": "0", "start": {"vacant_O_site_in_the_perfect_film": {"its_metals_(and_how_many_O_each_has)": "Zn at 1.96 Å (4 O), In at 2.01 Å (5 O), Zn at 2.05 Å (4 O), In at 2.18 Å (6 O)", "Bader_charge_e": -1.29, "electron's_potential_energy_over_the_mean_at_O_eV": 0.1}, "trapped_electrons": {"of_the_highest_filled_level": "In with 3 O has 22% (and gains 0.72 e), Zn with 3 O has 16% (and gains 0.33 e)", "closest_of_those_metals": "In–Zn at 2.61 Å, against 3.38 in the perfect film"}}, "search": "13 relaxations at neighbouring places, 14 NEBs and 13 saddles", "ionising": "It can give electrons to the conduction band. In r²SCAN the lowest such way found has its top 0.78 eV over the start. That is only an upper bound, and has no rate, since the band lies well over its true edge at this k-point. That way is lower than any hop that was found at this charge, so in r²SCAN it would probably ionise first.", "hops": [{"hop": "the vacancy moves", "saddles_on_the_way": 1, "film's_change": {"furthest_move": "O by 2.48 Å", "move_over_0.5_Å": "1 O", "bonds_broken": "1 In–O and 1 Zn–O", "bonds_made": "2 In–O"}, "saddle": {"its_unstable_mode_moves_most": "O", "moving_O's_metals": "Zn at 1.89 Å (3 O), Zn at 1.95 Å (4 O), Zn at 2.08 Å (5 O), In at 2.23 Å (5 O)", "atoms_within_3.5_Å_of_the_moving_O_xyz": "O 0.00 0.00 0.00; Zn -1.89 -0.12 -0.03; Zn 0.88 1.75 -0.02; Zn 1.13 -1.50 0.88; In 0.73 -0.54 -2.04; O 2.04 1.16 -1.47; O 2.15 -1.59 -0.80; In -0.46 0.36 2.96; O -0.08 -3.04 0.47; O -2.62 1.58 -0.47; O -2.49 -1.89 0.05; O -0.51 3.13 0.10; O 2.94 0.01 1.35", "imaginary_wavenumber_cm⁻¹": 106}, "end": {"trapped_electrons": {"of_the_highest_filled_level": "In with 4 O has 20% (and gains 0.77 e), Zn with 3 O has 9% (and gains 0.19 e), Zn with 4 O has 9% (and gains 0.21 e)", "closest_of_those_metals": "In–Zn at 2.85 Å, against 3.32 in the perfect film"}, "metals_about_the_emptied_site": "InZn3"}, "end_over_the_start_eV": {"r²SCAN": 1.06, "HSE06": 1.03, "DD-PBE0": 1.03, "HISS": 1.04, "HSE06, relaxed": 1.03}, "barrier_eV": {"r²SCAN": 1.64, "HSE06": 1.9, "DD-PBE0": 2.0, "HISS": 2.38, "HSE06, relaxed": 1.91}, "barrier's_range_across_methods": {"eV": 0.74, "percent_of_their_mean": 38}, "repeats": [{"method": "r²SCAN in VASP 6.6.1, with its usual PAW potentials (In_d, Ga_d, Zn, O and H), at 600 eV and at the same k-point and structures. Where a filled level lies within 0.5 eV of the conduction edge, the lower of a singlet and a triplet is taken. A charged cell's PBEsol start warns of BRMIX, as it begins from neutral atoms.", "barrier_eV": 1.68}], "zero-point_change_eV": -0.04, "rates": {"100 °C": {"prefactor_THz": 70.0, "log10_of_the_rate_per_second": {"DD-PBE0": -13.1}}, "250 °C": {"prefactor_THz": 63.0, "log10_of_the_rate_per_second": {"DD-PBE0": -5.4}}, "400 °C": {"prefactor_THz": 60.0, "log10_of_the_rate_per_second": {"DD-PBE0": -1.2}}}, "notes": ["At the saddle, in r²SCAN, HSE06, HISS and relaxed HSE06, the highest filled level lies over the conduction edge or within 0.3 eV of it, so in a larger cell the band may take its electrons.", "At the saddle, the program warns of gap_may_close in HSE06 and relaxed HSE06."]}]}], "note_on_the_runs": "A run of rough relaxations has up to four, with the time of all and the steps of the longest.", "run_times": ["rough r²SCAN relaxations of a search, in our DFT code, 10 runs (161 atoms): 69 to 369 s each on 8 vCPUs (AMD EPYC).", "rough r²SCAN bands, with their saddles and descents, in our DFT code, 56 runs (161 atoms): 55 to 1,211 s each on 8 vCPUs (AMD EPYC, AMD EPYC 9755, Intel Xeon).", "a rough r²SCAN saddle and its descents, in our DFT code, 2 runs (161 atoms): 338 to 373 s each on 4 vCPUs (AMD EPYC 9755).", "r²SCAN saddle search and single point, in our DFT code, 5 runs (161 atoms): 298 to 607 s each on 8 vCPUs (AMD EPYC, AMD EPYC 9755, Intel Xeon).", "single points in HSE06, DD-PBE0, HISS, with the search for lower states, in our DFT code, 6 runs (161 atoms): 37 to 116 s each on one H100.", "HSE06 saddle search and single point, in our DFT code, 4 runs (161 atoms): 24 to 47 s each on one H100.", "r²SCAN relaxation and single point, in our DFT code, 4 runs (161 atoms): 161 to 362 s each on 8 vCPUs (AMD EPYC, AMD EPYC 9755, Intel Xeon).", "HSE06 relaxation and single point, in our DFT code, 2 runs (161 atoms): 21 to 22 s each on one H100.", "the whole cell's rough r²SCAN force constants, by finite differences, in our DFT code, 2 runs (161 atoms): 189 to 197 s each on one H100.", "single points in HSE06, DD-PBE0, HISS, with the search for lower states, in our DFT code, 2 runs (161 atoms): 515 to 579 s each on 16 vCPUs (AMD EPYC).", "HSE06 relaxation and single point, in our DFT code, 2 runs (161 atoms): 413 to 918 s each on 16 vCPUs (AMD EPYC, Intel Xeon).", "the whole cell's rough r²SCAN force constants, by finite differences, in our DFT code, 4 runs (161 atoms): 9,658 to 17,665 s each on 4 vCPUs (AMD EPYC, Intel Xeon)."]}